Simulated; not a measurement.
{"series": "Adsorption of ethyl compounds, EtX, on GaN(0001), with NH₂ on three in four of the top Ga atoms and NH₃ on the rest", "what_changes": "the head group X", "about": "These values are gathered from the members' own records, and the series may have further members that aren't given here. A pair of members is compared in the methods that have both. The methods disagree on it if two put it in opposite orders, each by more than any stated margin, and it's otherwise too close to tell if one is within that margin. Signs are counted likewise. A percentage is null where the mean size is within the margin. Agreement between methods doesn't show that they're right.", "quantities": [{"quantity": "adsorption energy, in eV", "methods_and_checks": ["Plane-wave PAW DFT, with one adsorbate in a periodic slab's cell. A learned potential proposed the poses, r²SCAN+rVV10 relaxed the best, and the other functionals took its lowest structure, which they relaxed again on metals and left as it was elsewhere, so another form may be lower in them. Each value is for the lowest structure found in which the adsorbate stays whole, counted from the clean slab and the free adsorbate, and is negative for binding. A member that reacted in every start, or in effect in its lowest structure, is missing. Reactions weren't searched for and no barrier was calculated, so a member with no remark on a lower product may be only metastable too. Members can also differ in their cell, as each one's coverage shows, and unlike surfaces in their slab's thickness and in how fully they're ended."], "members": [{"member": "C2H6", "note": "1.0 per nm²; no bond to the surface; its class is unchecked against measurements", "r²SCAN+rVV10": -0.21, "rev-vdW-DF2": -0.18, "RPBE-D3": -0.22, "HSE06-D3": -0.22, "ωB97M-V": -0.22}, {"member": "EtOH", "note": "1.0 per nm²; hydrogen-bonded; its class is unchecked against measurements", "r²SCAN+rVV10": -0.48, "rev-vdW-DF2": -0.4, "RPBE-D3": -0.43, "HSE06-D3": -0.45, "ωB97M-V": -0.44}, {"member": "EtSH", "note": "1.0 per nm²; hydrogen-bonded; its class is unchecked against measurements", "r²SCAN+rVV10": -0.4, "rev-vdW-DF2": -0.34, "RPBE-D3": -0.4, "HSE06-D3": -0.42, "ωB97M-V": -0.4}], "agreement": {"margin": 0.05, "all methods": {"on_each_member's_sign": {"agree": 3, "disagree": 0}, "on_each_pair's_order": {"agree": 2, "disagree": 0, "too_close_to_tell": 1}}, "rev-vdW-DF2 against r²SCAN+rVV10": {"on_each_member's_sign": {"agree": 3, "disagree": 0}, "on_each_pair's_order": {"agree": 3, "disagree": 0}, "mean_difference": 0.0567, "mean_absolute_difference_as_percent_of_the_mean_size": 15.6, "mean_absolute_difference_in_changes_between_members_as_percent_of_their_mean_size": 18.5}, "RPBE-D3 against r²SCAN+rVV10": {"on_each_member's_sign": {"agree": 3, "disagree": 0}, "on_each_pair's_order": {"agree": 2, "disagree": 0, "too_close_to_tell": 1}, "mean_difference": 0.0133, "mean_absolute_difference_as_percent_of_the_mean_size": 5.5, "mean_absolute_difference_in_changes_between_members_as_percent_of_their_mean_size": 22.2}, "HSE06-D3 against r²SCAN+rVV10": {"on_each_member's_sign": {"agree": 3, "disagree": 0}, "on_each_pair's_order": {"agree": 2, "disagree": 0, "too_close_to_tell": 1}, "mean_difference": 0.0, "mean_absolute_difference_as_percent_of_the_mean_size": 5.5, "mean_absolute_difference_in_changes_between_members_as_percent_of_their_mean_size": 18.5}, "ωB97M-V against r²SCAN+rVV10": {"on_each_member's_sign": {"agree": 3, "disagree": 0}, "on_each_pair's_order": {"agree": 2, "disagree": 0, "too_close_to_tell": 1}, "mean_difference": 0.01, "mean_absolute_difference_as_percent_of_the_mean_size": 4.6, "mean_absolute_difference_in_changes_between_members_as_percent_of_their_mean_size": 18.5}}}]}